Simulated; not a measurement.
{"formula": "Al2SbTe4", "space_group": "P4/nnc", "property": "phonon spectrum", "method": {"name": "harmonic phonons by finite displacements in r²SCAN+rVV10", "program": "The DFT code for the forces and phonopy 4.13 for the interpolation, with our own scripts for the force constants and sums", "known_error": "In our tests of r²SCAN on insulators without moments, the highest optical frequency at Γ, without any longitudinal shift, was typically 1.3% from the measured one (91 crystals) and the entropy at 298 K 1.2% (62), with nine in ten within about 6 and 4%, but one soft polar mode was 30% too low."}, "notes": ["The force constants are from frozen waves at 6 distinct wavevectors, on a superlattice that is at least 16 Å across.", "The LO–TO splitting is from Born charges and ε∞ found by perturbation theory with r²SCAN.", "The sums over the modes are given whether or not the crystal survives to each temperature, and leave out anharmonicity and thermal expansion.", "An instability between the calculated wavevectors could be missed, as could a weak one to a uniform strain.", "The Debye temperature is that of a Debye spectrum with the same mean frequency, and can lie far from the usual one, which rests on the sound waves.", "The dispersion's lines are in the reciprocal axes of the conventional cell, and run from Γ up to the wave that doubles the primitive cell. A point with * is interpolated, which is least sure for the lowest branches, and can make a real mode imaginary. At ζ = 0 the longitudinal modes have their shift for that direction.", "The values leave out spin–orbit coupling.", "The remaining notes are on the crystal's structure and ground state.", "The gap in r²SCAN+rVV10 is typically 20 to 30% too narrow, by our tests.", "With spin–orbit coupling a gap in r²SCAN+rVV10 is usually too narrow, so it needn't be nearer the real one than the gap without."], "caution": "The crystal's structure or ground state is in some doubt; see the notes after the results.", "structure": {"origin_choice": 2, "cell": {"a": 8.251, "c": 13.452}, "sites": [["Al", "4c", 0.25, 0.75, 0.75], ["Al", "4d", 0.25, 0.75, 0], ["Sb", "4e", 0.25, 0.25, 0.1367], ["Te", "16k", 0.0709, 0.5815, 0.1259]], "relaxed_in": "r²SCAN+rVV10", "starting_structure": "a guess, made by putting other elements into another crystal's structure, and relaxing or resizing it with learned potentials"}, "values": {"has_imaginary_modes": false, "highest_frequency_cm-1": 372, "optical_frequencies_at_gamma_cm-1": [30, 30, 41, 41, 49, 49, 50, 50, 52, 53, 53, 59, 59, 61, 64, 64, 67, 69, 73, 74, 74, 78, 78, 81, 81, 84, 87, 87, 88, 89, 89, 90, 92, 92, 93, 93, 93, 96, 98, 98, 101, 107, 107, 109, 109, 115, 118, 121, 128, 136, 138, 141, 143, 144, 146, 149, 150, 261, 261, 261, 261, 269, 269, 269, 269, 293, 294, 301, 301, 308, 308, 309, 309, 317, 317, 325, 333, 348, 350, 352, 372], "frequencies_at_zone_boundary_cm-1": {"Z": [22, 22, 22, 22, 40, 40, 40, 40, 41, 41, 54, 54, 54, 54, 65, 65, 65, 65, 66, 66, 66, 66, 73, 73, 73, 73, 82, 82, 82, 82, 84, 84, 88, 88, 92, 92, 97, 97, 98, 98, 98, 98, 101, 101, 108, 108, 108, 108, 110, 110, 130, 130, 135, 135, 140, 140, 147, 147, 149, 149, 261, 261, 261, 261, 269, 269, 269, 269, 303, 303, 303, 303, 305, 305, 315, 315, 315, 315, 334, 334, 347, 347, 365, 365], "X": [27, 27, 37, 37, 37, 37, 45, 45, 50, 50, 50, 50, 52, 52, 57, 57, 63, 63, 65, 65, 68, 68, 73, 73, 77, 77, 78, 78, 82, 82, 84, 84, 89, 89, 90, 90, 95, 95, 101, 101, 104, 104, 105, 105, 107, 107, 114, 114, 121, 121, 125, 125, 140, 140, 140, 140, 144, 144, 148, 148, 261, 261, 261, 261, 269, 269, 269, 269, 293, 293, 306, 306, 312, 312, 319, 319, 322, 322, 331, 331, 332, 332, 356, 356], "R": [27, 27, 31, 31, 43, 43, 46, 46, 49, 49, 51, 51, 53, 53, 58, 58, 65, 65, 65, 65, 65, 65, 69, 69, 74, 74, 77, 77, 80, 80, 88, 88, 89, 89, 94, 94, 99, 99, 101, 101, 103, 103, 105, 105, 107, 107, 113, 113, 115, 115, 133, 133, 134, 134, 140, 140, 146, 146, 147, 147, 261, 261, 262, 262, 269, 269, 270, 270, 303, 303, 304, 304, 308, 308, 313, 313, 323, 323, 325, 325, 343, 343, 353, 353], "M": [34, 34, 41, 41, 42, 42, 46, 46, 46, 46, 53, 53, 54, 54, 55, 55, 63, 63, 64, 64, 67, 67, 72, 72, 73, 73, 78, 78, 79, 79, 82, 82, 89, 89, 98, 98, 100, 100, 100, 100, 105, 105, 105, 105, 114, 114, 115, 115, 124, 124, 126, 126, 140, 140, 141, 141, 143, 143, 148, 148, 261, 261, 262, 262, 269, 269, 270, 270, 293, 293, 310, 310, 320, 320, 321, 321, 321, 321, 328, 328, 329, 329, 347, 347], "A": [36, 36, 42, 42, 42, 42, 46, 46, 51, 51, 52, 52, 54, 54, 57, 57, 57, 57, 59, 59, 63, 63, 69, 69, 74, 74, 78, 78, 82, 82, 85, 85, 91, 91, 100, 100, 101, 101, 104, 104, 105, 105, 107, 107, 110, 110, 112, 112, 122, 122, 132, 132, 134, 134, 141, 141, 146, 146, 147, 147, 261, 261, 262, 262, 269, 269, 269, 269, 304, 304, 304, 304, 310, 310, 319, 319, 324, 324, 327, 327, 341, 341, 341, 341]}, "dispersion_cm-1": {"(ζ, 0, 0)": {"ζ = 0": [0, 0, 0, 30, 30, 41, 42, 49, 50, 50, 50, 52, 53, 53, 59, 59, 61, 64, 67, 67, 69, 73, 74, 76, 78, 78, 81, 81, 84, 87, 87, 88, 89, 89, 90, 92, 92, 93, 93, 96, 98, 98, 101, 107, 107, 109, 109, 115, 118, 121, 127, 128, 136, 138, 141, 143, 144, 146, 149, 150, 261, 261, 261, 261, 269, 269, 269, 269, 293, 294, 301, 308, 308, 309, 309, 317, 317, 322, 325, 333, 348, 350, 352, 372], "ζ = 1/4*": [15, 18, 25, 32, 37, 44, 44, 47, 48, 50, 52, 52, 53, 55, 56, 56, 59, 63, 66, 68, 70, 70, 73, 75, 76, 78, 79, 79, 83, 84, 85, 87, 88, 88, 90, 92, 93, 95, 98, 99, 99, 100, 105, 106, 108, 108, 109, 117, 120, 122, 122, 128, 137, 138, 141, 142, 144, 146, 149, 149, 261, 261, 261, 261, 269, 269, 269, 269, 293, 294, 303, 308, 310, 311, 315, 317, 320, 321, 326, 331, 341, 342, 352, 365], "ζ = 1/2": [27, 27, 37, 37, 37, 37, 45, 45, 50, 50, 50, 50, 52, 52, 57, 57, 63, 63, 65, 65, 68, 68, 73, 73, 77, 77, 78, 78, 82, 82, 84, 84, 89, 89, 90, 90, 95, 95, 101, 101, 104, 104, 105, 105, 107, 107, 114, 114, 121, 121, 125, 125, 140, 140, 140, 140, 144, 144, 148, 148, 261, 261, 261, 261, 269, 269, 269, 269, 293, 293, 306, 306, 312, 312, 319, 319, 322, 322, 331, 331, 332, 332, 356, 356]}, "(ζ, ζ, 0)": {"ζ = 0": [0, 0, 0, 30, 30, 41, 42, 49, 50, 50, 50, 52, 53, 53, 59, 59, 61, 64, 67, 67, 69, 73, 74, 76, 78, 78, 81, 81, 84, 87, 87, 88, 89, 89, 90, 92, 92, 93, 93, 96, 98, 98, 101, 107, 107, 109, 109, 115, 118, 121, 127, 128, 136, 138, 141, 143, 144, 146, 149, 150, 261, 261, 261, 261, 269, 269, 269, 269, 293, 294, 301, 308, 308, 309, 309, 317, 317, 322, 325, 333, 348, 350, 352, 372], "ζ = 1/4*": [23, 25, 34, 38, 38, 44, 45, 45, 50, 51, 51, 51, 52, 56, 57, 57, 59, 61, 64, 66, 69, 71, 72, 73, 75, 76, 78, 79, 81, 83, 83, 85, 90, 90, 92, 93, 97, 98, 99, 100, 102, 104, 105, 105, 108, 111, 113, 115, 118, 123, 126, 127, 138, 139, 141, 141, 144, 144, 148, 148, 261, 261, 261, 261, 269, 269, 269, 270, 293, 294, 305, 311, 313, 315, 316, 317, 322, 323, 324, 330, 335, 338, 350, 359], "ζ = 1/2": [34, 34, 41, 41, 42, 42, 46, 46, 46, 46, 53, 53, 54, 54, 55, 55, 63, 63, 64, 64, 67, 67, 72, 72, 73, 73, 78, 78, 79, 79, 82, 82, 89, 89, 98, 98, 100, 100, 100, 100, 105, 105, 105, 105, 114, 114, 115, 115, 124, 124, 126, 126, 140, 140, 141, 141, 143, 143, 148, 148, 261, 261, 262, 262, 269, 269, 270, 270, 293, 293, 310, 310, 320, 320, 321, 321, 321, 321, 328, 328, 329, 329, 347, 347]}, "(0, 0, ζ)": {"ζ = 0": [0, 0, 0, 30, 30, 41, 41, 49, 49, 50, 50, 52, 53, 53, 59, 59, 61, 64, 64, 67, 69, 73, 74, 74, 78, 78, 81, 81, 84, 87, 87, 88, 89, 89, 90, 92, 92, 93, 93, 93, 96, 98, 98, 101, 107, 107, 109, 109, 115, 118, 121, 128, 136, 138, 141, 143, 144, 146, 149, 150, 261, 261, 261, 261, 269, 269, 269, 269, 293, 301, 301, 308, 308, 309, 309, 317, 317, 325, 329, 333, 348, 350, 352, 372], "ζ = 1/4*": [11, 11, 23, 28, 28, 39, 39, 45, 45, 50, 52, 52, 55, 55, 60, 60, 62, 66, 66, 67, 67, 72, 72, 75, 77, 77, 78, 80, 80, 85, 85, 87, 88, 90, 90, 91, 95, 95, 95, 97, 98, 98, 98, 103, 107, 107, 108, 108, 110, 114, 128, 129, 133, 139, 141, 141, 145, 148, 148, 150, 261, 261, 261, 261, 269, 269, 269, 269, 296, 301, 301, 305, 305, 312, 312, 316, 317, 317, 330, 340, 341, 351, 358, 370], "ζ = 1/2": [22, 22, 22, 22, 40, 40, 40, 40, 41, 41, 54, 54, 54, 54, 65, 65, 65, 65, 66, 66, 66, 66, 73, 73, 73, 73, 82, 82, 82, 82, 84, 84, 88, 88, 92, 92, 97, 97, 98, 98, 98, 98, 101, 101, 108, 108, 108, 108, 110, 110, 130, 130, 135, 135, 140, 140, 147, 147, 149, 149, 261, 261, 261, 261, 269, 269, 269, 269, 303, 303, 303, 303, 305, 305, 315, 315, 315, 315, 334, 334, 347, 347, 365, 365]}}, "density_of_states": {"bin_width_cm-1": 20, "percent_of_modes": [0, 5, 14, 14, 13, 12, 6, 7, 0, 0, 0, 0, 0, 10, 2, 8, 5, 3, 0]}, "mean_frequency_cm-1": 148, "mean_frequency_by_element_cm-1": {"Al": 275, "Sb": 90, "Te": 99}, "debye_temperature_of_the_mean_frequency_K": 283, "widest_gap_cm-1": 111, "branch_groups": [{"branches": 60, "range_cm-1": [0, 150], "kinetic_energy_percent": {"Te": 75, "Sb": 20}}, {"branches": 4, "range_cm-1": [261, 262], "kinetic_energy_percent": {"Al": 88, "Te": 12}}, {"branches": 4, "range_cm-1": [269, 270], "kinetic_energy_percent": {"Al": 88, "Te": 12}}, {"branches": 16, "range_cm-1": [293, 372], "kinetic_energy_percent": {"Al": 88, "Te": 11}}], "zero_point_energy_meV_per_atom": 27.5, "vibrational_free_energy_meV_per_atom": {"50 K": 26, "100 K": 20, "200 K": -6, "298 K": -43, "600 K": -199, "1000 K": -464}, "vibrational_entropy_J_per_K_mol_atoms": {"50 K": 7.5, "100 K": 17.5, "200 K": 31.3, "298 K": 40.4, "600 K": 57.3, "1000 K": 69.9}, "isochoric_heat_capacity_J_per_K_mol_atoms": {"50 K": 11.1, "100 K": 17.3, "200 K": 22.1, "298 K": 23.5, "600 K": 24.6, "1000 K": 24.8}, "isochoric_specific_heat_at_298_K_J_per_g_K": 0.24, "mean_on_site_force_constant_N_per_m": {"Al": 131, "Sb": 71, "Te": 101}, "rms_displacement_along_one_axis_at_298_K_Å": {"Al": 0.119, "Sb": 0.127, "Te": 0.119}, "rms_displacement_along_one_axis_at_0_K_Å": {"Al": 0.056, "Sb": 0.044, "Te": 0.042}, "rms_displacement_by_axis_at_298_K_Å": {"Al": {"c": 0.1, "perpendicular to c": 0.128}, "Sb": {"c": 0.119, "perpendicular to c": 0.131}, "Te": {"c": 0.113, "perpendicular to c": 0.122}}}, "ground_state": {"method": "r²SCAN+rVV10", "program": "dft", "energy_above_hull_meV_per_atom": 0, "magnetic_order": "none"}, "notes_on_the_results": {"notes": ["The optical frequencies at Γ are without the shift of the longitudinal modes, which takes none above the highest.", "The zone's boundary is listed only where a wave doubles the cell. The softest mode there has 69% of its kinetic energy on Te and 24% on Sb, and moves the atoms mostly perpendicular to c. Sb moves furthest.", "The remaining notes are on the crystal's structure and ground state.", "The ground state's band edges weren't searched for again with spin–orbit coupling, so its gap with that may be too wide."]}, "run_times": {"this_property": ["r²SCAN+rVV10 single point, 53 runs: from 8 s (28 atoms, 32 k-points) to 2.3 min (56 atoms, 16 k-points) on 16 vCPUs, summing to 45 min.", "r²SCAN DFPT permittivity and Born charges with their ground state (28 atoms, 18 k-points, 108-point k-mesh for the density and further k-points of its own for the field's response): 68 s on 16 vCPUs (AMD EPYC).", "phonopy, phonon spectrum and thermal properties from given force constants (28 atoms): 3 s on 4 vCPUs (AMD EPYC).", "phonopy, phonon density of states from given force constants (28 atoms): 2 s on 4 vCPUs (AMD EPYC).", "phonopy, phonon dispersion from given force constants (28 atoms): 2 s on 4 vCPUs (AMD EPYC).", "Together these used 12 vCPU-hours."]}}